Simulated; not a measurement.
{"material": "Pmc2₁ AlGaN₂(110) [wurtzite (10-10)] on P2₁/c Ba₂Bi₂O₅(100)", "family": "junctions of semiconductors and insulators", "design": {"substrate": "Ba2Bi2O5", "film": "AlGaN2", "fit": 1}, "method": "One abrupt interface between two stoichiometric slabs in vacuum, at 0 K, with the film strained to the substrate. Indices are on the axes of each space group's standard setting. Each crystal was relaxed beforehand in r²SCAN+rVV10 in VASP. The learned potential PET-MAD ranked its faces and endings, and with D3 chose the arrangement, and but for magnetic metals and some other magnets set the film's thinning and inner displacements and each slab's far face, which DFT holds as they are. r²SCAN+rVV10 in our DFT code (PAW, 480 eV, dipole correction) relaxed up to 6 Å on each side of the interface, and the same atoms of each slab alone, for up to three pairs of endings. The values are those of the pair with the highest work of separation less the cost of its two cuts, which is the potential's less what the bare slabs gain in DFT. Band edges are those of the unstrained bulk crystals in HSE06, plus any spin–orbit shift from r²SCAN in VASP, lined up by the atoms' potentials in each slab's middle, and followed to the interface along any field there.", "check_against_measurements": {"summary": "The valence offsets were compared with published measurements on 103 pairs, whatever face was measured, and the conduction offsets on 40, many of them derived from measured gaps. They were 0.91 and 0.93 eV off (root mean square). Half of the valence offsets were within 0.38 eV, but 19 missed by over 1 eV, and the worst by 3.9 eV. Sorted afterwards, those with a face that is said to be made neutral by a partly filled plane, or with a warning of a field, did no better than predicting no change, and those with a gap of over 6 eV were about 1.2 eV off. The work and the dipole are unchecked. About a fifth of the library was added after this comparison: most of its magnets, ordered alloys and semimetals, every crystal of over 24 atoms, and those with Pr, Nd or a noble gas.", "properties": {"valence offset": {"bar": "missed, with a mean error in a change of 0.92 eV, against a bar of 0.35 and 1.76 for predicting no change", "least_change_taken_as_resolved": "0.95 eV"}, "conduction offset": {"bar": "missed, with a mean error in a change of 0.70 eV, against a bar of 0.35 and 1.42 for predicting no change", "least_change_taken_as_resolved": "0.95 eV"}}}, "warnings": ["AlGaN₂ is a small ordered cell, which stands for a crystal whose mixed atoms are usually disordered. Its gap and band edges may differ from a random one's by a few tenths of an eV.", "Nothing tests how far the two crystals would react in time, or whether this interface could be grown. Other faces, endings or oxygen contents can give very different values."], "caution": "Some of these results are doubtful; see the notes after them.", "substrate": {"formula": "Ba2Bi2O5", "space_group": "P2_1/c", "lattice_lengths_A": [7.339, 7.543, 6.07], "face": "(100)", "cells_in_the_ending": 1, "outer_planes_before_relaxing": "O, Bi₂ at 0.9 Å, O₄ at 2.2 Å, Ba₂ at 2.6 Å (the cut goes through a plane of O₂, and leaves it partly filled, with O)", "on_the_relaxed_bare_face": "each element's outermost atom lies at a depth of 0.0 Å for O, 0.4 Å for Bi and 2.2 Å for Ba", "hse06_gap_eV": 2.73, "r2scan_rvv10_gap_without_spin_orbit_coupling_eV": 2.18, "spin_orbit_coupling_included": true, "bare_ionisation_energy_eV": 5.42, "bare_electron_affinity_eV": 2.7}, "film": {"formula": "AlGaN2", "space_group": "Pmc2_1", "lattice_lengths_A": [3.141, 5.435, 5.088], "face": "(110)", "cells_in_the_ending": 1, "outer_planes_before_relaxing": "AlGaN₂, AlGaN₂ at 0.9 Å, AlGaN₂ at 2.7 Å", "on_the_relaxed_bare_face": "each element's outermost atom lies at a depth of 0.0 Å for N, 0.2 Å for Ga and 0.3 Å for Al", "note": "The lattice lengths are the unstrained crystal's, and the bare levels the strained film's.", "hse06_gap_eV": 4.39, "r2scan_rvv10_gap_without_spin_orbit_coupling_eV": 3.55, "spin_orbit_coupling_included": true, "bare_ionisation_energy_eV": 6.79, "bare_electron_affinity_eV": 2.4}, "fit": "3 cells of AlGaN₂(110) on 2 of Ba₂Bi₂O₅(100), with [1-10] along [001], in 91.6 Å² and 276 atoms; the film is strained by −1.2% and −3.3% in the plane and +1.6% along its normal", "values": {"valence_offset_eV": 0.15, "conduction_offset_eV": 1.81, "work_of_separation_J_per_m2": 1.27, "shortest_distance_across_A": 1.86, "interface_dipole_eV": 1.52, "alignment": "between types I and II, as the two valence edges are nearly level"}, "standard_errors": {}, "definitions": {"valence_offset_eV": "The film's valence edge less the substrate's.", "conduction_offset_eV": "The film's conduction edge less the substrate's.", "work_of_separation_J_per_m2": "The energy to part the interface into two relaxed slabs, with the film still strained.", "shortest_distance_across_A": "The shortest distance between an atom of the substrate and one of the film.", "interface_dipole_eV": "How far joining raises the film's levels against the substrate's, from where a common vacuum level puts them."}, "search": ["the learned potential PET-MAD, with D3's dispersion, relaxed 32 placings, and has a work of separation of 1.35 J/m² for this one", "Ba₂Bi₂O₅ ends, before relaxing and in one cell of its face, in O, Bi₂ at 0.9 Å, O₄ at 2.2 Å, Ba₂ at 2.6 Å (the cut goes through a plane of O₂, and leaves it partly filled, with O)", "AlGaN₂ ends, before relaxing and in one cell of its face, in AlGaN₂, AlGaN₂ at 0.9 Å, AlGaN₂ at 2.7 Å", "AlGaN₂'s indices are on its ordered cell's axes, and its (110) is the (10-10) face of its parent wurtzite"], "other_endings": [], "bonding": "shortest distance across 1.86 Å (Al–O, the film's atom first); contacts within 1.17 times their covalent radii and 0.7 Å of both atoms' shortest: Al–O 2.2 per nm² at 1.86 Å, Ga–O 1.1 per nm² at 1.87 Å, N–Bi 1.1 per nm² at 2.24 Å, Ga–Bi 1.1 per nm² at 2.89 Å, Al–Bi 1.1 per nm² at 3.02 Å", "structure": {"cell_A": [[6.07, 0.0, 0.0], [0.0, 15.085, 0.0], [0.0, 0.0, 53.76]], "symbols": "O Bi Bi O O O O Ba Ba Ba Ba O O O O Bi Bi O O Bi Bi O O O O Ba Ba Ba Ba O O O O Bi Bi O O Bi Bi O O O O Ba Ba Ba Ba O O O O Bi Bi O O Bi Bi O O O O Ba Ba Ba Ba O O O O Bi Bi O O Bi Bi O O O O Ba Ba Ba Ba O O O O Bi Bi O O Bi Bi O O O O Ba Ba Ba Ba O O O O Bi Bi O N Ga Al N N Al Ga N N Ga Al N N Al Ga N N Ga Al N N Al Ga N N Ga Al N N Al Ga N N Ga Al N N Al Ga N N Ga Al N N Al Ga N N Ga Al N N Al Ga N N Ga Al N N Al Ga N N Ga Al N N Al Ga N N Ga Al N N Al Ga N N Ga Al N N Al Ga N N Ga Al N N Al Ga N N Ga Al N N Al Ga N N Ga Al N N Al Ga N N Ga Al N N Al Ga N N Ga Al N N Al Ga N N Ga Al N N Al Ga N N Ga Al N N Al Ga N N Ga Al N N Al Ga N N Ga Al N N Al Ga N N Ga Al N N Al Ga N", "substrate_atoms": 108, "positions_from_the_learned_potential_A": [[1.8, 14.61, 6.79], [0.98, 4.94, 7.34], [3.83, 6.72, 7.19], [3.89, 0.67, 8.61], [0.86, 3.2, 8.62], [2.83, 5.27, 8.45], [5.75, 5.82, 8.7], [1.1, 0.7, 8.98], [4.25, 3.17, 9.11], [4.25, 6.97, 10.93], [1.2, 4.37, 10.96], [2.71, 2.03, 11.38], [5.73, 1.79, 11.34], [1.42, 6.91, 11.33], [4.4, 4.45, 11.39], [4.55, 2.85, 12.7], [1.51, 0.92, 12.7], [3.37, 0.0, 13.61], [0.33, 3.77, 13.61], [2.19, 4.69, 14.53], [5.22, 6.62, 14.53], [5.34, 0.66, 15.85], [2.3, 3.11, 15.85], [4.02, 5.54, 15.87], [0.98, 5.77, 15.87], [2.5, 0.58, 16.26], [5.53, 3.19, 16.26], [5.59, 6.96, 18.18], [2.56, 4.35, 18.18], [4.07, 2.0, 18.57], [1.03, 1.77, 18.57], [2.75, 6.88, 18.59], [5.78, 4.44, 18.59], [5.9, 2.85, 19.91], [2.87, 0.92, 19.91], [4.72, 0.0, 20.83], [1.68, 3.77, 20.83], [3.54, 4.69, 21.74], [0.5, 6.62, 21.74], [0.57, 0.6, 23.2], [3.81, 3.07, 23.0], [5.34, 5.56, 23.06], [2.3, 5.63, 23.17], [3.81, 0.53, 23.39], [0.77, 3.19, 23.39], [0.68, 6.82, 25.53], [3.76, 4.4, 25.34], [5.98, 1.18, 27.69], [2.89, 1.83, 25.66], [4.05, 6.84, 25.83], [0.13, 4.08, 25.75], [1.06, 3.37, 27.54], [3.85, 0.76, 27.16], [1.28, 5.68, 28.01], [1.8, 7.07, 6.79], [0.98, 12.48, 7.34], [3.83, 14.27, 7.19], [3.89, 8.21, 8.61], [0.86, 10.75, 8.62], [2.83, 12.82, 8.45], [5.75, 13.37, 8.7], [1.1, 8.24, 8.98], [4.25, 10.71, 9.11], [4.25, 14.51, 10.93], [1.2, 11.91, 10.96], [2.71, 9.58, 11.38], [5.73, 9.33, 11.34], [1.42, 14.45, 11.33], [4.4, 11.99, 11.39], [4.55, 10.39, 12.7], [1.51, 8.47, 12.7], [3.37, 7.54, 13.61], [0.33, 11.31, 13.61], [2.19, 12.24, 14.53], [5.22, 14.16, 14.53], [5.34, 8.21, 15.85], [2.3, 10.65, 15.85], [4.02, 13.08, 15.87], [0.98, 13.32, 15.87], [2.5, 8.12, 16.26], [5.53, 10.73, 16.26], [5.59, 14.5, 18.18], [2.56, 11.9, 18.18], [4.07, 9.54, 18.57], [1.03, 9.31, 18.57], [2.75, 14.42, 18.59], [5.78, 11.98, 18.59], [5.9, 10.39, 19.91], [2.87, 8.47, 19.91], [4.72, 7.54, 20.83], [1.68, 11.31, 20.83], [3.54, 12.24, 21.74], [0.5, 14.16, 21.74], [0.69, 8.14, 23.11], [3.62, 10.65, 23.08], [5.36, 13.04, 23.02], [2.34, 13.35, 23.05], [3.8, 8.09, 23.51], [0.78, 10.7, 23.39], [0.89, 14.5, 25.59], [3.93, 11.92, 25.41], [5.41, 9.61, 25.67], [2.19, 9.09, 25.9], [4.38, 14.46, 25.76], [1.16, 12.01, 25.62], [0.98, 10.47, 26.98], [3.96, 8.58, 27.13], [3.14, 10.95, 27.67], [4.5, 6.19, 46.97], [4.52, 7.97, 46.71], [1.49, 8.0, 46.7], [1.52, 6.26, 46.96], [2.98, 8.8, 46.05], [2.99, 10.66, 46.12], [6.06, 10.67, 46.1], [6.07, 8.74, 45.98], [2.98, 6.19, 44.25], [3.0, 8.12, 44.17], [6.04, 8.13, 44.15], [0.0, 6.27, 44.2], [1.46, 8.79, 43.28], [1.49, 10.67, 43.28], [4.53, 10.66, 43.27], [4.55, 8.72, 43.23], [1.47, 6.21, 41.49], [1.49, 8.15, 41.46], [4.52, 8.14, 41.43], [4.55, 6.26, 41.43], [6.01, 8.79, 40.52], [6.04, 10.66, 40.52], [3.01, 10.65, 40.49], [3.04, 8.71, 40.46], [6.02, 6.21, 38.72], [6.04, 8.15, 38.69], [3.0, 8.14, 38.67], [3.03, 6.26, 38.67], [4.49, 8.79, 37.76], [4.52, 10.66, 37.75], [1.49, 10.65, 37.73], [1.52, 8.71, 37.7], [4.5, 6.21, 35.96], [4.52, 8.15, 35.93], [1.48, 8.14, 35.91], [1.51, 6.26, 35.9], [2.97, 8.79, 34.99], [3.0, 10.66, 34.99], [6.04, 10.65, 34.96], [6.07, 8.71, 34.94], [3.0, 6.2, 33.2], [2.99, 8.14, 33.16], [6.03, 8.14, 33.15], [6.04, 6.27, 33.15], [1.44, 8.8, 32.25], [1.5, 10.66, 32.26], [4.51, 10.64, 32.25], [4.54, 8.69, 32.17], [1.45, 6.23, 30.59], [1.46, 8.15, 30.39], [4.51, 8.11, 30.35], [4.55, 6.23, 30.18], [5.98, 8.75, 29.44], [6.03, 10.5, 29.81], [3.03, 10.61, 29.49], [3.0, 8.71, 29.5], [4.5, 11.22, 46.97], [4.52, 13.0, 46.71], [1.49, 13.03, 46.7], [1.52, 11.29, 46.96], [2.98, 13.82, 46.05], [2.99, 0.61, 46.12], [6.06, 0.62, 46.1], [6.07, 13.77, 45.98], [2.98, 11.22, 44.25], [3.0, 13.15, 44.17], [6.04, 13.16, 44.15], [0.0, 11.3, 44.2], [1.46, 13.82, 43.28], [1.49, 0.61, 43.28], [4.53, 0.61, 43.27], [4.55, 13.75, 43.23], [1.47, 11.24, 41.49], [1.49, 13.17, 41.46], [4.52, 13.17, 41.43], [4.55, 11.29, 41.43], [6.01, 13.82, 40.52], [6.04, 0.6, 40.52], [3.01, 0.59, 40.49], [3.04, 13.74, 40.46], [6.02, 11.24, 38.72], [6.04, 13.17, 38.69], [3.0, 13.17, 38.67], [3.03, 11.29, 38.67], [4.49, 13.82, 37.76], [4.52, 0.6, 37.75], [1.49, 0.59, 37.73], [1.52, 13.74, 37.7], [4.5, 11.24, 35.96], [4.52, 13.17, 35.93], [1.48, 13.17, 35.91], [1.51, 11.29, 35.9], [2.97, 13.82, 34.99], [3.0, 0.6, 34.99], [6.04, 0.59, 34.96], [6.07, 13.74, 34.94], [2.98, 11.24, 33.21], [3.0, 13.19, 33.15], [6.04, 13.17, 33.13], [6.06, 11.29, 33.15], [1.45, 13.8, 32.21], [1.45, 0.58, 32.27], [4.55, 0.58, 32.23], [4.55, 13.74, 32.16], [1.49, 11.24, 30.45], [1.44, 13.17, 30.3], [4.56, 13.18, 30.3], [4.54, 11.31, 30.42], [6.01, 13.81, 29.41], [6.04, 0.53, 29.43], [2.98, 0.43, 29.89], [3.03, 13.76, 29.45], [4.5, 1.16, 46.97], [4.52, 2.94, 46.71], [1.49, 2.97, 46.7], [1.52, 1.24, 46.96], [2.98, 3.77, 46.05], [2.99, 5.64, 46.12], [6.06, 5.64, 46.1], [6.07, 3.71, 45.98], [2.98, 1.16, 44.25], [3.0, 3.09, 44.17], [6.04, 3.1, 44.15], [0.0, 1.24, 44.2], [1.46, 3.76, 43.28], [1.49, 5.64, 43.28], [4.53, 5.64, 43.27], [4.55, 3.69, 43.23], [1.47, 1.18, 41.49], [1.49, 3.12, 41.46], [4.52, 3.11, 41.43], [4.55, 1.23, 41.43], [6.01, 3.76, 40.52], [6.04, 5.63, 40.52], [3.01, 5.62, 40.49], [3.04, 3.68, 40.46], [6.02, 1.18, 38.72], [6.04, 3.12, 38.69], [3.0, 3.11, 38.67], [3.03, 1.23, 38.67], [4.49, 3.76, 37.76], [4.52, 5.63, 37.75], [1.49, 5.62, 37.73], [1.52, 3.68, 37.7], [4.5, 1.18, 35.96], [4.52, 3.12, 35.93], [1.48, 3.11, 35.91], [1.51, 1.23, 35.9], [2.97, 3.76, 34.99], [3.0, 5.63, 34.99], [6.04, 5.62, 34.96], [6.07, 3.68, 34.94], [2.98, 1.17, 33.18], [3.02, 3.12, 33.17], [6.02, 3.13, 33.15], [6.06, 1.26, 33.16], [1.46, 3.76, 32.28], [1.48, 5.63, 32.31], [4.52, 5.63, 32.14], [4.55, 3.69, 32.14], [1.4, 1.21, 30.46], [1.5, 3.13, 30.49], [4.51, 3.13, 30.3], [4.58, 1.26, 30.38], [6.03, 3.76, 29.46], [0.12, 5.63, 29.46], [2.86, 5.55, 29.49], [2.99, 3.67, 29.41]], "relaxed_positions_A": [[1.8, 14.61, 6.79], [0.98, 4.94, 7.34], [3.83, 6.72, 7.19], [3.89, 0.67, 8.61], [0.86, 3.2, 8.62], [2.83, 5.27, 8.45], [5.75, 5.82, 8.7], [1.1, 0.7, 8.98], [4.25, 3.17, 9.11], [4.25, 6.97, 10.93], [1.2, 4.37, 10.96], [2.71, 2.03, 11.38], [5.73, 1.79, 11.34], [1.42, 6.91, 11.33], [4.4, 4.45, 11.39], [4.55, 2.85, 12.7], [1.51, 0.92, 12.7], [3.37, 0.0, 13.61], [0.33, 3.77, 13.61], [2.19, 4.69, 14.53], [5.22, 6.62, 14.53], [5.34, 0.66, 15.85], [2.3, 3.11, 15.85], [4.02, 5.54, 15.87], [0.98, 5.77, 15.87], [2.5, 0.58, 16.26], [5.53, 3.19, 16.26], [5.59, 6.96, 18.18], [2.56, 4.35, 18.18], [4.07, 2.0, 18.57], [1.03, 1.77, 18.57], [2.75, 6.88, 18.59], [5.78, 4.44, 18.59], [5.9, 2.85, 19.91], [2.87, 0.92, 19.91], [4.72, 0.0, 20.83], [1.68, 3.77, 20.83], [3.54, 4.69, 21.74], [0.5, 6.62, 21.74], [0.57, 0.61, 23.18], [3.83, 3.07, 22.98], [5.34, 5.56, 23.05], [2.3, 5.62, 23.17], [3.81, 0.54, 23.39], [0.77, 3.19, 23.39], [0.71, 6.82, 25.53], [3.76, 4.41, 25.33], [5.95, 1.17, 27.69], [2.95, 1.86, 25.62], [4.06, 6.85, 25.82], [0.13, 4.08, 25.74], [1.06, 3.38, 27.54], [3.85, 0.77, 27.15], [1.26, 5.67, 27.99], [1.8, 7.07, 6.79], [0.98, 12.48, 7.34], [3.83, 14.27, 7.19], [3.89, 8.21, 8.61], [0.86, 10.75, 8.62], [2.83, 12.82, 8.45], [5.75, 13.37, 8.7], [1.1, 8.24, 8.98], [4.25, 10.71, 9.11], [4.25, 14.51, 10.93], [1.2, 11.91, 10.96], [2.71, 9.58, 11.38], [5.73, 9.33, 11.34], [1.42, 14.45, 11.33], [4.4, 11.99, 11.39], [4.55, 10.39, 12.7], [1.51, 8.47, 12.7], [3.37, 7.54, 13.61], [0.33, 11.31, 13.61], [2.19, 12.24, 14.53], [5.22, 14.16, 14.53], [5.34, 8.21, 15.85], [2.3, 10.65, 15.85], [4.02, 13.08, 15.87], [0.98, 13.32, 15.87], [2.5, 8.12, 16.26], [5.53, 10.73, 16.26], [5.59, 14.5, 18.18], [2.56, 11.9, 18.18], [4.07, 9.54, 18.57], [1.03, 9.31, 18.57], [2.75, 14.42, 18.59], [5.78, 11.98, 18.59], [5.9, 10.39, 19.91], [2.87, 8.47, 19.91], [4.72, 7.54, 20.83], [1.68, 11.31, 20.83], [3.54, 12.24, 21.74], [0.5, 14.16, 21.74], [0.7, 8.14, 23.1], [3.62, 10.65, 23.07], [5.37, 13.04, 23.02], [2.34, 13.35, 23.04], [3.8, 8.1, 23.52], [0.78, 10.69, 23.39], [0.89, 14.5, 25.56], [3.94, 11.92, 25.41], [5.42, 9.63, 25.66], [2.21, 9.1, 25.87], [4.38, 14.46, 25.75], [1.19, 12.02, 25.61], [1.01, 10.48, 26.97], [3.98, 8.6, 27.13], [3.16, 10.92, 27.67], [4.49, 6.17, 46.99], [4.52, 7.95, 46.73], [1.49, 7.98, 46.72], [1.52, 6.25, 46.97], [2.98, 8.78, 46.07], [2.99, 10.65, 46.13], [6.05, 10.66, 46.12], [6.06, 8.72, 46.0], [2.98, 6.18, 44.26], [3.0, 8.1, 44.18], [6.04, 8.11, 44.17], [-0.0, 6.25, 44.21], [1.46, 8.77, 43.29], [1.48, 10.65, 43.3], [4.53, 10.65, 43.28], [4.55, 8.7, 43.24], [1.46, 6.19, 41.5], [1.48, 8.13, 41.47], [4.52, 8.12, 41.45], [4.54, 6.25, 41.44], [6.0, 8.77, 40.53], [6.04, 10.64, 40.53], [3.0, 10.64, 40.5], [3.03, 8.69, 40.48], [6.01, 6.19, 38.74], [6.03, 8.13, 38.71], [3.0, 8.12, 38.69], [3.02, 6.25, 38.68], [4.48, 8.77, 37.77], [4.52, 10.64, 37.77], [1.48, 10.64, 37.74], [1.51, 8.69, 37.72], [4.49, 6.19, 35.97], [4.51, 8.13, 35.95], [1.48, 8.12, 35.92], [1.5, 6.25, 35.92], [2.96, 8.77, 35.01], [3.0, 10.64, 35.0], [6.03, 10.64, 34.98], [6.06, 8.69, 34.95], [3.0, 6.18, 33.21], [2.98, 8.12, 33.18], [6.03, 8.13, 33.16], [6.03, 6.25, 33.16], [1.44, 8.78, 32.26], [1.5, 10.64, 32.28], [4.5, 10.62, 32.25], [4.54, 8.67, 32.19], [1.45, 6.21, 30.59], [1.45, 8.13, 30.39], [4.5, 8.1, 30.36], [4.56, 6.22, 30.21], [5.97, 8.74, 29.46], [6.03, 10.5, 29.8], [3.03, 10.59, 29.5], [3.0, 8.68, 29.49], [4.49, 11.2, 46.99], [4.52, 12.98, 46.73], [1.49, 13.01, 46.72], [1.52, 11.28, 46.97], [2.98, 13.81, 46.07], [2.99, 0.59, 46.13], [6.05, 0.6, 46.12], [6.06, 13.75, 46.0], [2.98, 11.2, 44.26], [3.0, 13.13, 44.18], [6.04, 13.14, 44.17], [-0.0, 11.28, 44.21], [1.46, 13.8, 43.29], [1.48, 0.59, 43.3], [4.53, 0.59, 43.28], [4.55, 13.73, 43.24], [1.46, 11.22, 41.5], [1.48, 13.16, 41.47], [4.52, 13.15, 41.45], [4.54, 11.27, 41.44], [6.0, 13.8, 40.53], [6.04, 0.59, 40.53], [3.0, 0.58, 40.5], [3.03, 13.72, 40.48], [6.01, 11.22, 38.74], [6.03, 13.16, 38.71], [3.0, 13.15, 38.69], [3.02, 11.27, 38.68], [4.48, 13.8, 37.77], [4.52, 0.59, 37.77], [1.48, 0.58, 37.74], [1.51, 13.72, 37.72], [4.49, 11.22, 35.97], [4.51, 13.16, 35.95], [1.48, 13.15, 35.92], [1.5, 11.27, 35.92], [2.96, 13.8, 35.01], [3.0, 0.59, 35.0], [6.03, 0.58, 34.98], [6.06, 13.72, 34.95], [2.98, 11.22, 33.22], [2.99, 13.17, 33.16], [6.03, 13.15, 33.15], [6.06, 11.28, 33.16], [1.44, 13.79, 32.23], [1.45, 0.57, 32.28], [4.54, 0.56, 32.24], [4.55, 13.72, 32.18], [1.48, 11.22, 30.47], [1.43, 13.16, 30.32], [4.55, 13.16, 30.31], [4.54, 11.29, 30.42], [5.99, 13.8, 29.41], [6.03, 0.52, 29.43], [2.98, 0.42, 29.87], [3.01, 13.73, 29.47], [4.49, 1.14, 46.99], [4.52, 2.92, 46.73], [1.49, 2.95, 46.72], [1.52, 1.22, 46.97], [2.98, 3.75, 46.07], [2.99, 5.62, 46.13], [6.05, 5.63, 46.12], [6.06, 3.7, 46.0], [2.98, 1.15, 44.26], [3.0, 3.07, 44.18], [6.04, 3.08, 44.17], [-0.0, 1.22, 44.21], [1.46, 3.75, 43.29], [1.48, 5.62, 43.3], [4.53, 5.62, 43.28], [4.55, 3.67, 43.24], [1.46, 1.16, 41.5], [1.48, 3.1, 41.47], [4.52, 3.09, 41.45], [4.54, 1.22, 41.44], [6.0, 3.74, 40.53], [6.04, 5.62, 40.53], [3.0, 5.61, 40.5], [3.03, 3.67, 40.48], [6.01, 1.16, 38.74], [6.03, 3.1, 38.71], [3.0, 3.09, 38.69], [3.02, 1.22, 38.68], [4.48, 3.74, 37.77], [4.52, 5.62, 37.77], [1.48, 5.61, 37.74], [1.51, 3.67, 37.72], [4.49, 1.16, 35.97], [4.51, 3.1, 35.95], [1.48, 3.09, 35.92], [1.5, 1.22, 35.92], [2.96, 3.74, 35.01], [3.0, 5.62, 35.0], [6.03, 5.61, 34.98], [6.06, 3.67, 34.95], [2.97, 1.16, 33.2], [3.01, 3.1, 33.18], [6.02, 3.11, 33.16], [6.05, 1.24, 33.17], [1.45, 3.75, 32.29], [1.48, 5.62, 32.32], [4.52, 5.61, 32.16], [4.55, 3.67, 32.15], [1.39, 1.19, 30.47], [1.48, 3.12, 30.49], [4.5, 3.12, 30.31], [4.57, 1.25, 30.38], [6.02, 3.75, 29.45], [0.12, 5.62, 29.46], [2.87, 5.54, 29.52], [2.98, 3.67, 29.43]], "largest_force_eV_per_A": 0.023}, "notes_on_the_results": {"warnings": ["Ba₂Bi₂O₅'s bare levels, and so the dipole, are those of its partly filled plane, and may be far from a real surface's. So may the line-up, where the crystals hardly bond.", "The joined cell has rearranged, moving an atom of O in Ba₂Bi₂O₅ by 2.6 Å, and another search could end elsewhere."]}, "run_times": ["structure search with the learned potential PET-MAD and D3 (276 atoms): 560 s on 16 vCPUs (Intel Xeon).", "r²SCAN+rVV10 potentials and edges of a bulk crystal in our DFT code, 2 runs (8 to 18 atoms): 5 to 12 s each on 16 vCPUs (AMD EPYC, Intel Xeon).", "HSE06 band edges of a bulk crystal in our DFT code (18 atoms): 12 s on 60 vCPUs (AMD EPYC).", "HSE06 band edges of a bulk crystal in our DFT code (8 atoms): 7 s on 16 vCPUs (AMD EPYC).", "r²SCAN+rVV10 relaxation of a slab in our DFT code, 3 runs (108 to 276 atoms): 129 to 1,478 s each on 16 vCPUs (AMD EPYC).", "r²SCAN+rVV10 single point of a slab in our DFT code, 3 runs (108 to 276 atoms): 69 to 383 s each on 16 vCPUs (AMD EPYC)."]}